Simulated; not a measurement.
{"property": "how strain changes a point defect's energies", "host": "rutile GeO2", "formula": "GeO2", "defect": "N on a site of O paired with a vacancy of O", "symbol": "N_O–v_O", "method": "Plane-wave PAW DFT, in a supercell of 144 sites with one k-point away from Γ, Gaussian smearing of 0.01 eV and no symmetry, at 0 K and without vibrations, dispersion or spin–orbit coupling. Each charge starts from its own lowest site, structure and spin, which a search of many sites, rebonded shapes and random moves had found in r²SCAN and HSE06, without strain and with an older build. HSE06 relaxed the atoms to 0.005 eV/Å without strain, and to 0.01 at each strain of the series. DD-r²SCAN and r²SCAN each moved the atoms again, without strain. Each method has its own lattice and elastic constants, and its cutoff's middle is 510 eV in HSE06, 570 eV in DD-r²SCAN and 570 eV in r²SCAN. DD-r²SCAN is a dielectric-dependent global hybrid on r²SCAN, whose 24.9% of exact exchange is the inverse of r²SCAN's optical permittivity. G₀W₀ gives only the slope of the host's gap, on r²SCAN's orbitals and lattice and among 4×4×4 k-points, and warned that its gap or screening isn't converged. Each relaxed cell was searched for lower electronic states, with an open shell's net spin held. A strained one starts from the unstrained structure and magnetic order, so another form may come lower under strain. Dipoles come from the stress less the perfect supercell's, averaged over the defect's own symmetry. Charged formation energies have Kumagai and Oba's correction, with r²SCAN's static permittivity and its slope in the strain. Their dipoles take the band edge's own slope, in place of the program's estimated offset.", "known_error": "Against measurements, and as a share of their mean size, HSE06 missed the volumes of 12 dopants in Si, Ge, GaAs and diamond by 20% on average, the pressure shifts of 16 levels in Si, Ge, GaAs and InP by 19%, and the traceless dipoles of 6 defects in Si and diamond by 26%, with every clear sign right. Most of those levels' shifts are largely the band's own. No other host was checked, and so no oxide or nitride.", "definitions": "Strain and stress are positive in tension. The conventional cell's a lies along x and its b in the plane of x and y, and tensors are listed as xx, yy, zz, yz, xz and xy. The elastic dipole is minus the formation energy's slope in the strain, with the atoms' chemical potentials fixed. The relaxation volume is that energy's slope in the pressure, where 1 Å³ is 6.24 meV/GPa. It's the crystal's change of volume at a fixed number of sites. An atom's listed neighbours are only its nearest, and may leave out bonds that are over about a tenth longer. So these volumes and the series leave out the new site that a vacancy's atom may take elsewhere, which its formation volume and enthalpy would include. A charged defect's values depend on where its electrons go, and have the Fermi level tied to the valence band's top unless they name the conduction band. Where a strain splits either edge, dipoles and slopes take its mean, while the series takes the highest valence state and the lowest conduction one. Under biaxial strain the crystal is a film on the named plane with a free face, and under uniaxial stress a bar along the named direction with free sides, both by linear elasticity. Slopes are for the printed orientation under each equivalent plane or direction. The series takes at each sign the one that lowers the energy most, as if the defect could turn. Each charge is oriented and turned by itself, so the difference of two charges' printed slopes needn't be a level's. The values hold only for the printed form and its copies under the host's symmetry. Any form on an unlike site or along an unlike bond wasn't strained, though it can lie close in energy and have slopes of the other sign.", "notes": ["By the search it can also take the charge +4, at which it wasn't strained.", "All the methods share a supercell and k-point that needn't have the host's symmetry. Where an unpaired electron has nearly equal orbitals to choose from, that can pick one or turn the dipole."], "host_crystal": {"space_group": "P4_2/mnm", "a_b_c_Å": {"HSE06": [4.408, 4.408, 2.861], "DD-r²SCAN": [4.369, 4.369, 2.844], "r²SCAN": [4.412, 4.412, 2.87]}, "volume_per_atom_Å3": {"HSE06": 9.27, "DD-r²SCAN": 9.05, "r²SCAN": 9.31}, "bulk_modulus_GPa": {"HSE06": 244, "DD-r²SCAN": 274, "r²SCAN": 241}, "elastic_constants_in_HSE06_GPa": {"C11": 330, "C12": 179, "C13": 183, "C33": 603, "C44": 158, "C66": 261}, "band_gap_eV": {"HSE06": 3.85, "DD-r²SCAN": 5.43, "r²SCAN": 2.5}, "gap_under_pressure_meV_per_GPa": {"HSE06": 52.8, "DD-r²SCAN": 52.1, "r²SCAN": 51.4, "G₀W₀": 64.3}, "dipole_to_add_per_unit_charge_for_the_conduction_band_in_HSE06_eV": [11.6, 11.6, 20.1, 0.0, 0.0, 0.0]}, "states": [{"charge": 2, "net_spin_μB": 1, "structure_in_HSE06": {"point_group_within_0.04_Å": "mm2", "in_words": "One N has 2 Ge at 1.86 Å and 1 Ge at 2.10 Å, and lies 0.16 Å from a site of O, which in the perfect crystal has 3 neighbours at a mean 1.88 Å. A site of O, which in the perfect crystal has 3 neighbours at a mean 1.89 Å, is empty, with 3 Ge at 2.11 to 2.17 Å from its middle. The largest moments, in μB, are 0.78 on N.", "nearest_atoms_Å": ["N 0.80 -0.80 0.00", "Ge 0.16 -0.16 -1.62", "Ge 0.16 -0.16 1.62", "Ge 2.29 -2.29 0.00", "Ge -2.33 2.33 0.00"]}, "Bader_charges_and_volumes_in_HSE06": "N -1.11 e and 12.1 Å³; the perfect host's Ge +2.64 e and 5.9 Å³; the perfect host's O -1.32 e and 11.0 Å³", "elastic_dipole_eV": {"HSE06": [6.7, 6.7, 11.6, 0.0, 0.0, -8.4], "DD-r²SCAN": [6.8, 6.8, 12.4, 0.0, 0.0, -8.6], "r²SCAN": [6.2, 6.2, 10.9, 0.0, 0.0, -7.4]}, "relaxation_volume_Å3": {"HSE06": 4.9, "DD-r²SCAN": 4.5, "r²SCAN": 4.6}, "relaxation_volume_with_the_Fermi_level_at_the_conduction_band_Å3": {"HSE06": 21.8, "DD-r²SCAN": 21.2, "r²SCAN": 21.1}, "slopes_of_the_formation_energy": {"meV_per_%_of_biaxial_strain": {"(0 0 1)": {"HSE06": -65, "DD-r²SCAN": -60, "r²SCAN": -58}}, "meV_per_%_of_strain_under_uniaxial_stress": {"[1 0 0], [0 1 0]": {"HSE06": -18, "DD-r²SCAN": -16, "r²SCAN": -15}}}}, {"charge": 1, "net_spin_μB": 0, "structure_in_HSE06": {"point_group_within_0.1_Å": "mm2", "in_words": "One N has 3 Ge at 1.79 to 1.93 Å, and lies on a site of O, which in the perfect crystal has 3 neighbours at a mean 1.89 Å. A site of O, which in the perfect crystal has 3 neighbours at a mean 1.88 Å, is empty, with 3 Ge at 2.10 to 2.18 Å from its middle.", "nearest_atoms_Å": ["N -0.81 0.81 0.00", "Ge -0.19 0.19 -1.56", "Ge -0.19 0.19 1.56", "Ge -2.17 2.17 0.00", "Ge 2.35 -2.35 0.00"]}, "Bader_charges_and_volumes_in_HSE06": "N -1.60 e and 12.6 Å³", "elastic_dipole_eV": {"HSE06": [5.6, 5.6, 7.1, 0.0, 0.0, -5.4], "DD-r²SCAN": [5.6, 5.6, 7.7, 0.0, 0.0, -5.4], "r²SCAN": [5.2, 5.2, 6.8, 0.0, 0.0, -4.7]}, "relaxation_volume_Å3": {"HSE06": 3.8, "DD-r²SCAN": 3.5, "r²SCAN": 3.6}, "relaxation_volume_with_the_Fermi_level_at_the_conduction_band_Å3": {"HSE06": 12.3, "DD-r²SCAN": 11.8, "r²SCAN": 11.9}, "slopes_of_the_formation_energy": {"meV_per_%_of_biaxial_strain": {"(0 0 1)": {"HSE06": -68, "DD-r²SCAN": -65, "r²SCAN": -63}}, "meV_per_%_of_strain_under_uniaxial_stress": {"[1 0 0], [0 1 0]": {"HSE06": -19, "DD-r²SCAN": -17, "r²SCAN": -17}}}}, {"charge": -1, "net_spin_μB": 0, "structure_in_HSE06": {"point_group_within_0.1_Å": "1", "in_words": "One N has 3 Ge at 1.80 to 1.84 Å, and lies on a site of O, which in the perfect crystal has 3 neighbours at a mean 1.89 Å. A site of O, which in the perfect crystal has 3 neighbours at a mean 1.88 Å, is empty, with 2 Ge at 1.74 to 1.76 Å and 1 Ge at 2.09 Å from its middle.", "nearest_atoms_Å": ["N -1.06 -0.22 0.69", "Ge 1.87 1.04 -2.00", "Ge 1.87 1.05 0.63", "Ge -0.44 -1.22 -0.67", "Ge -2.42 1.03 0.73", "Ge -0.29 -1.07 2.12"]}, "Bader_charges_and_volumes_in_HSE06": "N -1.64 e and 12.4 Å³", "elastic_dipole_eV": {"HSE06": [8.0, 8.7, -1.3, 0.2, 1.4, 2.2], "DD-r²SCAN": [7.9, 8.7, -2.4, 0.2, 1.5, 2.1], "r²SCAN": [8.0, 8.8, -0.5, 0.2, 1.4, 1.8]}, "relaxation_volume_Å3": {"HSE06": 4.6, "DD-r²SCAN": 3.8, "r²SCAN": 4.7}, "relaxation_volume_with_the_Fermi_level_at_the_conduction_band_Å3": {"HSE06": -3.9, "DD-r²SCAN": -4.5, "r²SCAN": -3.6}, "slopes_of_the_formation_energy": {"meV_per_%_of_biaxial_strain": {"(0 0 1)": {"HSE06": -175, "DD-r²SCAN": -181, "r²SCAN": -171}}, "meV_per_%_of_strain_under_uniaxial_stress": {"[1 0 0]": {"HSE06": -42, "DD-r²SCAN": -42, "r²SCAN": -40}, "[0 1 0]": {"HSE06": -54, "DD-r²SCAN": -53, "r²SCAN": -51}}}}], "levels": [{"transition": "(+2/+1)", "above_the_valence_band_eV": {"HSE06": 1.27, "DD-r²SCAN": 2.0, "r²SCAN": 0.47}, "growth_of_its_distance_from_the_valence_band_meV_per_GPa": {"HSE06": -7, "DD-r²SCAN": -6, "r²SCAN": -6}, "growth_of_its_distance_from_the_conduction_band_meV_per_GPa": {"HSE06": 59, "DD-r²SCAN": 59, "r²SCAN": 58}}, {"transition": "(+1/-1)", "notes": ["These charges' lowest forms are different centres, on unlike sites, along unlike axes or with their parts exchanged. So this level and its shifts hold only if the defect can move from one to the other."], "above_the_valence_band_eV": {"HSE06": 3.15, "DD-r²SCAN": 3.84, "r²SCAN": 2.16}, "growth_of_its_distance_from_the_valence_band_meV_per_GPa": {"HSE06": 2, "DD-r²SCAN": 1, "r²SCAN": 3}, "growth_of_its_distance_from_the_conduction_band_meV_per_GPa": {"HSE06": 50, "DD-r²SCAN": 51, "r²SCAN": 48}}], "agreement_of_the_methods": "Each of the defect's volumes and slopes has 3 methods. Of the 16 that aren't close to zero, they agree on every sign, and their range is a median 8% of the largest size. They agree on the order of the charges' volumes.", "series_in_HSE06": {"hydrostatic_pressure": {"volume_change_%": [-1.5, 0.0, 1.5], "pressure_GPa": [3.84, 0.0, -3.49], "band_gap_eV": [4.052, 3.854, 3.665], "charge_+2": {"change_in_formation_energy_meV": [105, 0, -116], "the_same_at_the_conduction_band_meV": [502, 0, -493], "mean_distance_from_N_to_its_2_nearest_Ge_Å": [1.854, 1.858, 1.861], "mean_distance_from_an_empty_site_of_O_to_its_neighbours_Å": [2.11, 2.126, 2.141]}, "charge_+1": {"change_in_formation_energy_meV": [81, 0, -91], "the_same_at_the_conduction_band_meV": [280, 0, -279], "mean_distance_from_N_to_its_3_nearest_Ge_Å": [1.826, 1.834, 1.842], "mean_distance_from_an_empty_site_of_O_to_its_neighbours_Å": [2.108, 2.124, 2.14]}, "charge_-1": {"change_in_formation_energy_meV": [99, 0, -112], "mean_distance_from_N_to_its_3_nearest_Ge_Å": [1.819, 1.826, 1.832], "mean_distance_from_an_empty_site_of_O_to_its_neighbours_Å": [1.837, 1.862, 1.887]}, "(+2/+1)_above_the_valence_band_eV": [1.241, 1.265, 1.29], "(+1/-1)_between_different_centres_above_the_valence_band_eV": [3.16, 3.151, 3.141]}, "biaxial_strain_on_(0 0 1)": {"strain_%": [-2.0, -1.0, 0.0, 1.0, 2.0], "stress_GPa": [-8.97, -4.23, 0.0, 3.73, 6.98], "volume_change_per_unit_strain": 1.39, "band_gap_eV": [4.126, 3.977, 3.854, 3.756, 3.685], "rise_of_the_valence_top_beyond_its_mean_slope_meV": [-15, -4, 0, -4, -15], "charge_+2": {"change_in_formation_energy_meV": [72, 50, 0, -76, -178], "the_same_at_the_conduction_band_meV": [617, 297, 0, -272, -515], "mean_distance_from_N_to_its_2_nearest_Ge_Å": [1.868, 1.864, 1.858, 1.851, 1.842], "mean_distance_from_an_empty_site_of_O_to_its_neighbours_Å": [2.101, 2.113, 2.126, 2.138, 2.148]}, "charge_+1": {"change_in_formation_energy_meV": [87, 56, 0, -78, -178], "the_same_at_the_conduction_band_meV": [359, 179, 0, -176, -346], "mean_distance_from_N_to_its_3_nearest_Ge_Å": [1.824, 1.829, 1.834, 1.838, 1.842], "mean_distance_from_an_empty_site_of_O_to_its_neighbours_Å": [2.095, 2.11, 2.124, 2.139, 2.153]}, "charge_-1": {"change_in_formation_energy_meV": [319, 169, 0, -184, -378], "mean_distance_from_N_to_its_3_nearest_Ge_Å": [1.816, 1.821, 1.826, 1.828, 1.829], "mean_distance_from_an_empty_site_of_O_to_its_neighbours_Å": [1.808, 1.835, 1.862, 1.887, 1.912]}, "(+2/+1)_above_the_valence_band_eV": [1.28, 1.271, 1.265, 1.263, 1.265], "(+1/-1)_between_different_centres_above_the_valence_band_eV": [3.267, 3.208, 3.151, 3.099, 3.051]}, "uniaxial_stress_along_[1 0 0]_unless_another_is_named": {"strain_%": [-1.0, 0.0, 1.0], "stress_GPa": [-2.19, 0.0, 2.19], "volume_change_per_unit_strain": 0.38, "band_gap_eV": [3.891, 3.854, 3.829], "rise_of_the_valence_top_beyond_its_mean_slope_meV": [-7, 0, -6], "charge_+2": {"change_in_formation_energy_meV": [0, 0, -33], "the_same_at_the_conduction_band_meV": [75, 0, -82], "mean_distance_from_N_to_its_2_nearest_Ge_Å": [1.86, 1.858, 1.856], "mean_distance_from_an_empty_site_of_O_to_its_neighbours_Å": [2.122, 2.126, 2.129]}, "charge_+1": {"change_in_formation_energy_meV": [8, 0, -28], "the_same_at_the_conduction_band_meV": [45, 0, -53], "mean_distance_from_N_to_its_3_nearest_Ge_Å": [1.833, 1.834, 1.835], "mean_distance_from_an_empty_site_of_O_to_its_neighbours_Å": [2.12, 2.124, 2.128]}, "charge_-1": {"direction": ["[1 0 0]", null, "[0 1 0]"], "change_in_formation_energy_meV": [47, 0, -50], "mean_distance_from_N_to_its_3_nearest_Ge_Å": [1.825, 1.826, 1.827], "mean_distance_from_an_empty_site_of_O_to_its_neighbours_Å": [1.855, 1.862, 1.869]}, "(+2/+1)_above_the_valence_band_eV": [1.273, 1.265, 1.27], "(+1/-1)_between_different_centres_above_the_valence_band_eV": [3.171, 3.151, 3.14]}}, "run_times": ["HSE06 relaxation and search for lower states of the perfect supercell, in the DFT code (144 atoms): 21 s on one H200.", "HSE06 relaxation and search for lower states, in the DFT code, 3 runs (143 atoms): 26 to 43 s each on one H100.", "HSE06 relaxations and searches for lower states under strain of the perfect supercell, in the DFT code, 3 runs (144 atoms): 35 to 42 s each on one H200.", "HSE06 relaxations and searches for lower states under strain of the perfect supercell, in the DFT code (144 atoms): 75 s on one H100.", "HSE06 relaxations and searches for lower states under strain, in the DFT code, 3 runs (143 atoms): 145 to 160 s each on one H100.", "DD-r²SCAN relaxation and search for lower states of the perfect supercell, in the DFT code (144 atoms): 28 s on one H200.", "DD-r²SCAN relaxation and search for lower states, in the DFT code, 3 runs (143 atoms): 33 to 38 s each on one H100.", "r²SCAN relaxation and search for lower states of the perfect supercell, in the DFT code (144 atoms): 155 s on 8 vCPUs (Intel Xeon).", "r²SCAN relaxation and search for lower states, in the DFT code, 3 runs (143 atoms): 153 to 997 s each on 8 vCPUs (AMD EPYC, Intel Xeon)."]}